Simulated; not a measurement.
{"formula": "Y5TiN6", "space_group": "C2/m", "property": "Bader charges", "method": {"name": "r²SCAN, with Bader's analysis of the density", "program": "our DFT code", "known_error": "In our tests on over 100 crystals, our DFT code's and VASP's mean charges of an element differed by 0.01 e in the median, and by about 0.3 e at most, in perchlorates, where our DFT code's match a calculation with all the electrons."}, "notes": ["A Bader charge is not an oxidation state: in a salt it's usually smaller, and in an alloy it also counts how the atoms share the space.", "Our own script averages the atoms' charges, and gives any maximum of the density on a bond between two like atoms of a non-metal or metalloid to those atoms.", "Electrons between the atoms, as in an electride, count as an atom's unless the density has a maximum there."], "structure": {"cell": {"a": 5.856, "b": 10.136, "c": 5.849, "beta": 109.52}, "sites": [["Y", "2a", 0, 0, 0], ["Y", "4g", 0, 0.3352, 0], ["Y", "4h", 0, 0.1668, 0.5], ["Ti", "2d", 0, 0.5, 0.5], ["N", "4i", 0.2657, 0, 0.7388], ["N", "8j", 0.2358, 0.3434, 0.7376]], "relaxed_in": "r²SCAN", "starting_structure": "a guess, made by putting other elements into a known structure and scaling its cell"}, "values": {"mean_charges_e": {"Y": 1.91, "Ti": 1.96, "N": -1.92}, "mean_basin_volumes_Å3": {"Y": 12.8, "Ti": 8.8, "N": 15.2}}, "ground_state": {"method": "r²SCAN", "program": "our DFT code", "energy_above_hull_meV_per_atom": 83, "magnetic_order": "none"}, "notes_on_the_results": {"notes": ["The remaining notes are on the crystal's structure and ground state.", "The ground state's Fermi level lies about 1.1 eV above a gap of about 0.3 eV, with 1 electron between them for every 12 atoms."]}, "run_times": {"this_property": ["Our DFT code, r²SCAN single point with Bader charges (12 atoms, 576 k-points): 10 s on 16 vCPUs (AMD EPYC)."]}}